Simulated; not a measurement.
{"property": "segregation of a dopant, solute or vacancy to a planar fault", "host": "ZnO", "host_structure": "wurtzite", "fault": "prismatic stacking fault on (1 1 -2 0), with a shift of 1/2[1 -1 0 1]", "guest": "interstitial Na, at a charge of +1", "series": ["Interstitials at the prismatic stacking fault on (1 1 -2 0), with a shift of 1/2[1 -1 0 1] in wurtzite ZnO"], "definition": "A segregation energy is that of the cell with the guest at a site, less that with it at the reference, 12.2 Å from the fault's middle. A negative one means that the fault binds the guest. The cell has a uniform background of opposite charge, and no free carriers. The record is for this charge alone, which needn't be the stable one.", "method": "r²SCAN, with plane waves and PAW, in a fixed periodic cell of 240 sites, in which the faults lie 24 Å apart and the guest 10.4 Å from its images. The learned potential PET-MAD, which knows no charge, relaxed 47 starts, in the empty spheres and bonds near the fault and far from it. r²SCAN relaxed every atom from 24 starts, among them the potential's lowest forms, shaken and without symmetry. The plane waves faded out smoothly about a cutoff of 540 eV, with Gaussian smearing of 0.01 eV, and energies are taken to zero width. The k-mesh was 2×2×1, shifted off Γ. The DFT code's search for lower electronic states ran on each final structure, and included magnetic ones. HSE06 and PBEsol repeated the main sites as single points on r²SCAN's structures, at 510 and 510 eV. The structures were scaled by 0.999 for PBEsol, which brings the pure host to that functional's own volume. There is no spin–orbit coupling, and no vibration or temperature. Neighbours are listed out to 2.40 Å, or to 1.22 times the nearest one's distance if that is more.", "known_errors": "No segregation energy has been checked against a measurement. Wider or longer cells moved ten guests' energies by 0.003 eV (3%) on average, and at most by 0.019. A search with about three times the starts, and harder shakes, changed one of 32 cases drawn at random by over 0.01 eV: an interstitial H, by 0.08. None of those guests had a lone pair.", "segregation_energy_on_the_lowest_site_found_in_the_fault's_own_layers_eV": {"r2SCAN": -1.607, "HSE06": -1.607, "PBEsol": -1.618}, "agreement": "The methods agree on the sign. They span 0.011, or 1% of their mean size.", "sites": [{"height_ang": 0.0, "segregation_energy_eV": {"r2SCAN": -1.607, "HSE06": -1.607, "PBEsol": -1.618}, "r2SCAN": {"neighbours_ang": "2 O at 2.297, 2 O at 2.442, 2 Zn at 2.580", "bader_charge_e": 0.86, "gap_on_a_mesh_that_misses_the_band_edges_eV": 1.99}}, {"height_ang": -1.57, "segregation_energy_eV": {"r2SCAN": -1.37}, "r2SCAN": {"neighbours_ang": "2 O at 2.319, 1 O at 2.395, 1 O at 2.425, 2 Zn at 2.611, 1 O at 2.775, 1 Zn at 2.805, 1 Zn at 2.817", "bader_charge_e": 0.86, "gap_on_a_mesh_that_misses_the_band_edges_eV": 1.96}}, {"height_ang": -4.16, "segregation_energy_eV": {"r2SCAN": -0.005}, "r2SCAN": {"neighbours_ang": "1 O at 2.147, 2 O at 2.154, 1 O at 2.311, 1 O at 2.324, 1 O at 2.332, 1 Zn at 2.351, 1 Zn at 2.356, 1 Zn at 2.361", "bader_charge_e": 0.82, "gap_on_a_mesh_that_misses_the_band_edges_eV": 1.94}}, {"height_ang": -10.63, "segregation_energy_eV": {"r2SCAN": 0.001}, "r2SCAN": {"neighbours_ang": "3 O at 2.152, 1 O at 2.317, 2 O at 2.327, 3 Zn at 2.356", "bader_charge_e": 0.82, "gap_on_a_mesh_that_misses_the_band_edges_eV": 1.89}}, {"height_ang": 12.24, "role": "the reference", "stands_at_eV": 0.0, "r2SCAN": {"neighbours_ang": "3 O at 2.152, 1 O at 2.317, 2 O at 2.327, 3 Zn at 2.356", "bader_charge_e": 0.82, "gap_on_a_mesh_that_misses_the_band_edges_eV": 1.89}}], "clean_fault_r2SCAN": {"energy_mJ_per_m2": 522, "expansion_along_the_normal_ang": 0.215, "volume_for_each_site_ang3": 11.92}, "perfect_crystal_r2SCAN": {"space_group": "P6_3mc (186)", "unstrained_cell_to_which_the_indices_refer": {"a_ang": 3.236, "b_ang": 3.236, "c_ang": 5.212, "alpha": 90.0, "beta": 90.0, "gamma": 120.0}, "bulk_modulus_at_fixed_shape_and_sites_GPa": 150, "unstrained_gap_eV": 1.26}, "structures_r2SCAN": {"about": "The atoms are those nearest the guest, in Å from it, with z along the fault's normal.", "cell_ang": [[10.423, 0.0, 0.0], [0.0, 11.208, 0.0], [-2.606, 0.0, 24.482]], "at_a_height_of_0.0_ang": ["Na 0.000 0.000 0.000", "O -1.054 -1.825 -0.913", "O -1.054 1.825 0.913", "O 1.451 1.774 -0.842", "O 1.451 -1.774 0.842", "Zn 0.923 -2.128 -1.130", "Zn 0.923 2.128 1.130", "O -1.087 0.933 -2.460", "O -1.087 -0.934 2.460", "Zn -1.800 1.982 -0.988", "Zn -1.799 -1.982 0.988", "Zn 0.904 0.958 -2.557", "Zn 0.904 -0.958 2.557", "O 1.478 -0.945 -2.535", "O 1.478 0.945 2.535", "Zn -1.751 -0.942 -2.523", "Zn -1.751 0.942 2.524"], "at_the_reference": ["Na 0.000 0.000 0.000", "O -1.065 -1.869 0.000", "O -1.062 0.939 1.620", "O -1.062 0.939 -1.620", "O 1.463 1.796 0.000", "O 1.461 -0.910 1.566", "O 1.461 -0.909 -1.566", "Zn 1.010 -2.129 0.000", "Zn 1.013 1.057 -1.846", "Zn 1.013 1.057 1.846", "Zn -1.796 1.945 0.000", "Zn -1.796 -0.970 1.689", "Zn -1.796 -0.970 -1.689"]}, "run_times": ["r²SCAN relaxation of the perfect crystal, in the DFT code (4 atoms): 13 s on 8 vCPUs (AMD EPYC).", "a search of a boundary's structures on the learned potential PET-MAD (60 atoms): 88 s on 16 vCPUs (AMD EPYC).", "r²SCAN relaxation of a fault, with single points of it and of the perfect crystal, in the DFT code (60 atoms): 965 s on 16 vCPUs (Intel Xeon).", "a search of a guest's sites and forms on the learned potential PET-MAD (240 atoms): 684 s on 16 vCPUs (AMD EPYC).", "r²SCAN runs of the wide cell without a guest, in the DFT code, 2 runs (240 atoms): 28 to 194 s each on 16 vCPUs (AMD EPYC, Intel Xeon).", "r²SCAN relaxation and single point of a guest at one site, in the DFT code, 24 runs (241 atoms): 310 to 1,641 s each on 16 vCPUs (AMD EPYC, Intel Xeon).", "HSE06 single points on r²SCAN's structures, in the DFT code (241 atoms): 3,808 s on 32 vCPUs (Intel Xeon).", "PBEsol search for the perfect crystal's volume, in the DFT code (4 atoms): 4 s on 8 vCPUs (AMD EPYC).", "PBEsol single points on r²SCAN's structures, in the DFT code, 2 runs (241 atoms): 217 to 262 s each on 16 vCPUs (AMD EPYC, Intel Xeon)."]}